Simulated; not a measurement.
{"material": "One layer of WS₂ on one polar layer of CuGaP₂Se₆, in both of its polarities", "series": ["One layer of a semiconductor on one of CuGaP₂Se₆: the semiconductor, and with it the polar layer's strain changes", "One layer of WS₂ on one polar layer: the polar layer, and with it that layer's strain changes"], "method": "Plane-wave PAW DFT in VASP, with static nuclei and a dipole correction, for a free-standing stack. It's relaxed in r²SCAN+rVV10 at 600 eV and 6×6 k-points, and again in each of rev-vdW-DF2 and optB86b-vdW, on that method's own lattice. The cell has 2×2 of the semiconductor, on its own lattice, over 1×1 of the polar layer, which is strained to fit it. Their lattices are 0° apart. HSE06-D3(BJ) gives single points on the r²SCAN+rVV10 structures, at 450 eV and 3×3 k-points. Levels are generalised Kohn–Sham ones, on the mesh and the lines of symmetry, or for HSE06 on its mesh and at the main method's edges and valleys. Spin–orbit coupling is left out unless it's named, and starts with spin were tried in r²SCAN+rVV10. Each layer's type of structure is assumed, and it may never have been made in that form. In each polarity, every registry in which the layers share a threefold axis was roughly relaxed in rev-vdW-DF2, with the semiconductor as it is and turned by 60°, and all methods take the lowest. No lower symmetry was tried. The FFT grids are set by hand, so that compared runs share them, and VASP warns wherever one is under its accurate size.", "definitions": "The binding energy is against the layers alone on the same lattice, per area of one interface, and a spacing is between the facing planes of atoms. The potential's step is the electrostatic potential in the vacuum above less that below, and so is positive where the dipole points up. An electron's vacuum level is that much higher below than above. The polarisation is the dipole per area, which is ε₀ times the step. The moved electrons are those that cross the middle of a gap as the layers are put together. A layer's edge is its highest filled or lowest empty state that lies mostly on its atoms, and is null if under 70% of that state does, if it may be a nearly free state, if the filled and empty bands cross, or if none was among the calculated bands.", "known_errors": ["These junctions weren't checked against measurements. The polar layer's strain moves its band edges, and a real junction would have a moiré in its place.", "These methods' gaps, HSE06's included, are usually under a free layer's quasiparticle gap, so they can close the gap, and move charge across it, where a real junction wouldn't."], "doubts": ["HSE06-D3(BJ)'s energy between the polarities is probably too large. In the first four junctions with Cu it was about twice r²SCAN+rVV10's, and nearly all from D3's pairwise term."], "layers_from_the_bottom": [{"layer": "CuGaP₂Se₆", "structure": "of CuInP₂S₆'s type", "r²SCAN+rVV10": {"own_lattice_constant_A": 6.317, "strain_percent": 0.47, "size_of_its_own_step_V": 0.358}}, {"layer": "WS₂", "structure": "trigonal prismatic (H)", "r²SCAN+rVV10": {"own_lattice_constant_A": 3.173, "strain_percent": 0.0, "size_of_its_own_step_V": 0.0}}], "polarities": {"its dipole towards the semiconductor, which lies on its side with the Cu": {"binding_energy_meV_per_A2": {"r²SCAN+rVV10": 17.69}, "spacing_A": {"r²SCAN+rVV10": 3.39, "rev-vdW-DF2": 3.31, "optB86b-vdW": 3.32}, "potential's_step_V": {"r²SCAN+rVV10": 0.301, "rev-vdW-DF2": 0.227, "optB86b-vdW": 0.237, "HSE06-D3(BJ)": 0.33}, "electrons_moved_up_to_the_semiconductor_1e12_per_cm2": {"r²SCAN+rVV10": [2.31]}, "gap_eV": {"r²SCAN+rVV10": 1.306, "rev-vdW-DF2": 0.951, "rev-vdW-DF2 with spin–orbit coupling": 0.893, "optB86b-vdW": 0.969, "HSE06": 1.928}, "valence_and_conduction_edges_against_the_vacuum_above_eV": {"r²SCAN+rVV10": [-5.727, -4.421], "rev-vdW-DF2": [-5.666, -4.715], "rev-vdW-DF2 with spin–orbit coupling": [-5.604, -4.712], "optB86b-vdW": [-5.613, -4.644], "HSE06": [-6.089, -4.161]}, "their_places_in_the_common_cell's_folded_zone": {"r²SCAN+rVV10": ["Γ, with 100% and 0% on the layers from the bottom", "Γ, with 95% and 5% on the layers from the bottom"], "rev-vdW-DF2 with spin–orbit coupling": ["Γ, with 99% and 1% on the layers from the bottom", "Γ, with 93% and 7% on the layers from the bottom"], "HSE06": ["K, with 67% and 33% on the layers from the bottom", "Γ, with 96% and 4% on the layers from the bottom"]}, "alignment": {"r²SCAN+rVV10": "straddling, with the valence edge on the polar layer and the conduction edge on the polar layer", "rev-vdW-DF2": "straddling, with the valence edge on the polar layer and the conduction edge on the polar layer", "rev-vdW-DF2 with spin–orbit coupling": "straddling, with the valence edge on the polar layer and the conduction edge on the polar layer", "optB86b-vdW": "straddling, with the valence edge on the polar layer and the conduction edge on the polar layer", "HSE06": "mixed, with the valence edge on both and the conduction edge on the polar layer"}, "semiconductor's_valence_and_conduction_edges_over_the_polar_layer's_eV": {"r²SCAN+rVV10": [null, 0.433], "rev-vdW-DF2": [-0.282, 0.661], "rev-vdW-DF2 with spin–orbit coupling": [null, 0.565], "optB86b-vdW": [-0.285, 0.648], "HSE06": [null, 0.363]}, "semiconductor's_edges_against_the_vacuum_below_the_polar_layer_eV": {"r²SCAN+rVV10": [null, -4.289], "rev-vdW-DF2": [-6.175, -4.282], "rev-vdW-DF2 with spin–orbit coupling": [null, -4.369], "optB86b-vdW": [-6.135, -4.234], "HSE06": [null, -4.128]}}, "its dipole away from the semiconductor, which lies on its side without the Cu": {"binding_energy_meV_per_A2": {"r²SCAN+rVV10": 16.24}, "spacing_A": {"r²SCAN+rVV10": 3.43, "rev-vdW-DF2": 3.36, "optB86b-vdW": 3.36}, "potential's_step_V": {"r²SCAN+rVV10": -0.382, "rev-vdW-DF2": -0.35, "optB86b-vdW": -0.346, "HSE06-D3(BJ)": -0.353}, "electrons_moved_up_to_the_semiconductor_1e12_per_cm2": {"r²SCAN+rVV10": [1.0]}, "gap_eV": {"r²SCAN+rVV10": 1.161, "rev-vdW-DF2": 0.878, "rev-vdW-DF2 with spin–orbit coupling": 0.729, "optB86b-vdW": 0.899, "HSE06": 1.625}, "valence_and_conduction_edges_against_the_vacuum_above_eV": {"r²SCAN+rVV10": [-5.919, -4.758], "rev-vdW-DF2": [-5.892, -5.014], "rev-vdW-DF2 with spin–orbit coupling": [-5.736, -5.007], "optB86b-vdW": [-5.839, -4.94], "HSE06": [-6.128, -4.503]}, "their_places_in_the_common_cell's_folded_zone": {"r²SCAN+rVV10": ["0.07 of the way from Γ to M, with 7% and 93% on the layers from the bottom", "Γ, with 97% and 3% on the layers from the bottom"], "rev-vdW-DF2 with spin–orbit coupling": ["K, with 0% and 100% on the layers from the bottom", "Γ, with 95% and 5% on the layers from the bottom"], "HSE06": ["K, with 0% and 100% on the layers from the bottom", "Γ, with 98% and 2% on the layers from the bottom"]}, "alignment": {"r²SCAN+rVV10": "staggered, with the valence edge on the semiconductor and the conduction edge on the polar layer", "rev-vdW-DF2": "straddling, with the valence edge on the polar layer and the conduction edge on the polar layer", "rev-vdW-DF2 with spin–orbit coupling": "staggered, with the valence edge on the semiconductor and the conduction edge on the polar layer", "optB86b-vdW": "straddling, with the valence edge on the polar layer and the conduction edge on the polar layer", "HSE06": "staggered, with the valence edge on the semiconductor and the conduction edge on the polar layer"}, "semiconductor's_valence_and_conduction_edges_over_the_polar_layer's_eV": {"r²SCAN+rVV10": [0.089, 0.77], "rev-vdW-DF2": [-0.052, 0.959], "rev-vdW-DF2 with spin–orbit coupling": [0.092, 0.885], "optB86b-vdW": [-0.055, 0.944], "HSE06": [0.266, 0.705]}, "semiconductor's_edges_against_the_vacuum_below_the_polar_layer_eV": {"r²SCAN+rVV10": [-5.537, -3.607], "rev-vdW-DF2": [-5.594, -3.705], "rev-vdW-DF2 with spin–orbit coupling": [-5.386, -3.772], "optB86b-vdW": [-5.548, -3.651], "HSE06": [-5.775, -3.445]}}}, "changes_as_the_dipole_turns_towards_the_semiconductor": {"energy_meV_per_A2": {"r²SCAN+rVV10": -1.45, "rev-vdW-DF2": -1.58, "optB86b-vdW": -1.61, "HSE06-D3(BJ)": -3.93}, "methods_agree_on_the_lower_polarity": "yes", "potential's_step_V": {"r²SCAN+rVV10": 0.683, "rev-vdW-DF2": 0.577, "optB86b-vdW": 0.584, "HSE06-D3(BJ)": 0.683}, "mean_electrostatic_potential_at_the_semiconductor's_atoms_over_the_polar_layer's_V": {"r²SCAN+rVV10": 0.313, "rev-vdW-DF2": 0.249, "rev-vdW-DF2 with spin–orbit coupling": 0.247, "optB86b-vdW": 0.253, "HSE06": 0.314}, "semiconductor's_valence_edge_over_the_polar_layer's_eV": {"rev-vdW-DF2": -0.23, "optB86b-vdW": -0.23, "methods_agree_on_the_sign": "yes"}, "semiconductor's_conduction_edge_over_the_polar_layer's_eV": {"r²SCAN+rVV10": -0.337, "rev-vdW-DF2": -0.298, "rev-vdW-DF2 with spin–orbit coupling": -0.319, "optB86b-vdW": -0.296, "HSE06": -0.341, "methods_agree_on_the_sign": "yes"}}, "r²SCAN+rVV10_structure_with_the_dipole_towards_the_semiconductor": {"cell_A": [[5.4963, -3.1733, 0.0], [5.4963, 3.1733, 0.0], [0.0, 0.0, 24.0]], "fractional_positions": {"Cu": "0.0000 0.0000 0.4209", "Ga": "0.3333 0.3333 0.3530", "P": "0.6667 0.6667 0.4096; 0.6667 0.6667 0.3169", "Se": "0.6249 0.0227 0.4348; 0.3369 0.0024 0.2930; 0.3524 0.6249 0.4348; 0.6607 0.3369 0.2930; 0.0227 0.3524 0.4348; 0.0024 0.6607 0.2930", "S": "0.8345 0.8322 0.5763; 0.8338 0.8329 0.7067; 0.8322 0.3334 0.5763; 0.8329 0.3334 0.7067; 0.3334 0.8345 0.5763; 0.3334 0.8338 0.7067; 0.3333 0.3333 0.5762; 0.3333 0.3333 0.7067", "W": "0.0000 0.0000 0.6415; 0.0001 0.4994 0.6415; 0.5005 0.0001 0.6415; 0.4994 0.5005 0.6415"}}, "run_times": ["r²SCAN+rVV10 relaxation in VASP, 2 runs (3 atoms): 62 to 94 s each on 8 vCPUs (AMD EPYC).", "r²SCAN+rVV10 relaxation in VASP, 3 runs (10 atoms): 1,116 to 1,694 s each on 16 vCPUs (AMD EPYC, Intel Xeon).", "rev-vdW-DF2 relaxation in VASP (3 atoms): 80 s on 8 vCPUs (AMD EPYC).", "rev-vdW-DF2 relaxation in VASP, 2 runs (10 atoms): 352 to 881 s each on 16 vCPUs (AMD EPYC).", "rev-vdW-DF2 relaxation in VASP, 14 runs (22 atoms): 425 to 2,144 s each on 32 vCPUs (AMD EPYC, Intel Xeon).", "r²SCAN+rVV10 relaxation in VASP, 3 runs (22 atoms): 458 to 2,265 s each on 32 vCPUs (AMD EPYC).", "r²SCAN+rVV10 single point and bands in VASP, 2 runs (22 atoms): 1,114 to 1,513 s each on 32 vCPUs (AMD EPYC).", "r²SCAN+rVV10 single points in VASP (12 atoms): 771 s on 16 vCPUs (AMD EPYC).", "rev-vdW-DF2 single point and bands in VASP, 2 runs (22 atoms): 1,322 to 3,036 s each on 32 vCPUs (AMD EPYC).", "rev-vdW-DF2 single point and bands with spin–orbit coupling in VASP, 2 runs (22 atoms): 2,867 to 6,465 s each on 32 vCPUs (AMD EPYC, Intel Xeon).", "rev-vdW-DF2 single points in VASP (12 atoms): 355 s on 8 vCPUs (AMD EPYC).", "optB86b-vdW relaxation in VASP (3 atoms): 81 s on 8 vCPUs (AMD EPYC).", "optB86b-vdW relaxation in VASP, 2 runs (10 atoms): 212 to 1,033 s each on 16 vCPUs (AMD EPYC).", "optB86b-vdW relaxation in VASP, 3 runs (22 atoms): 539 to 1,894 s each on 32 vCPUs (AMD EPYC).", "optB86b-vdW single point and bands in VASP, 2 runs (22 atoms): 846 to 855 s each on 32 vCPUs (AMD EPYC, Intel Xeon).", "optB86b-vdW single points in VASP (12 atoms): 506 s on 8 vCPUs (AMD EPYC).", "r²SCAN+rVV10 single points with spin in VASP, 2 runs (22 atoms): 2,105 to 2,536 s each on 32 vCPUs (AMD EPYC).", "r²SCAN+rVV10 single points of the layers, together and alone, in VASP, 2 runs (22 atoms): 902 to 1,566 s each on 32 vCPUs (AMD EPYC, Intel Xeon).", "HSE06-D3(BJ) single point in VASP, 2 runs (22 atoms): 1,518 to 1,740 s each on 32 vCPUs (AMD EPYC, Intel Xeon)."]}